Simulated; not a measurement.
{"material": "P6₃/mmc Nd(0001) on I4₁/a BaMoO₄(101)", "family": "metals on semiconductors and insulators", "design": {"substrate": "BaMoO4", "film": "Nd", "fit": 1}, "method": "One abrupt interface between two stoichiometric slabs in vacuum, at 0 K, with the film strained to the substrate. Indices are on the axes of each space group's standard setting. Each crystal was relaxed beforehand in r²SCAN+rVV10 in VASP. The learned potential PET-MAD ranked its faces and endings, and with D3 chose the arrangement, and but for magnetic metals and some other magnets set the film's thinning and inner displacements and each slab's far face, which DFT holds as they are. r²SCAN+rVV10 in our DFT code (PAW, 480 eV, dipole correction) relaxed up to 6 Å on each side of the interface, and the same atoms of each slab alone, for up to three pairs of endings. The values are those of the pair with the highest work of separation less the cost of its two cuts, which is the potential's less what the bare slabs gain in DFT. Band edges are those of the unstrained bulk crystals in HSE06, plus any spin–orbit shift from r²SCAN in VASP, lined up by the atoms' potentials in each slab's middle, and followed to the interface along any field there.", "check_against_measurements": {"summary": "The barriers were compared with published measurements on 249 pairs, whatever face was measured and with a pair's two barriers related by its measured gap, and were 0.45 eV off for electrons and 0.53 for holes (root mean square), with the largest misses on wide gaps. Their differences between two substrates under one metal beat predicting none, though for electrons only narrowly without the gaps of over 5 eV, but those between two metals on one substrate didn't: they were 0.44 eV off against 0.38, though 70% of those measured at 0.2 eV or more had the right sign. The works were compared with those of 62 pairs, mostly from liquid drops on ceramics or glass and then raised by 28% (the median by which the solid metals' calculated surface energies exceed their liquids' measured surface tensions), and were 0.76 J/m² too high on average, most of all on nitrides, SiC and diamond, and their differences were worse than predicting none (1.04 against 0.54 J/m²). The dipole is unchecked. Where two metals' barriers were calculated to differ by 0.65 eV or more, the measured difference was typically a third of that, so a ranking of metals is the calculation's, and may not hold in real contacts. The 25 electron barriers that were calculated at 0.6 eV or less, with 1.5 eV or more for holes, were 0.5 eV too low on average. About a fifth of the library was added after this comparison: most of its magnets, ordered alloys and semimetals, every crystal of over 24 atoms, and those with Pr, Nd or a noble gas. Eleven electron barriers with those metals, seven of them Cr's, were then 0.77 eV off, or 0.43 without Cr on BN, which was 2.2 eV too low. Three more were stopped unfinished.", "properties": {"electron barrier": {"bar": "missed, with an error in a change of substrate of 0.63 eV, against a bar of 0.40 and 1.31 for predicting no change", "least_change_taken_as_resolved": "0.65 eV"}, "hole barrier": {"bar": "missed, with an error in a change of substrate of 0.80 eV, against a bar of 0.40 and 1.71 for predicting no change", "least_change_taken_as_resolved": "0.8 eV"}}, "failed": {"a barrier's change between two metals on one substrate": "an error of 0.44 eV, against a bar of 0.40 and 0.38 for predicting no change", "work of separation": "an error in a change of 1.04 J/m², against a bar of 0.45 and 0.54 for predicting no change"}}, "known_limit": "Against measurements of liquid metals on crystals with a gap, this method's works of separation did worse than predicting no change. They are those of ideal, clean faces, and can be many times the measured ones, above all on diamond, SiC and nitrides. Our DFT code often warns that a k-mesh, which is shifted off Γ, lacks the crystal's symmetry. For 107 bulk crystals with that warning, the HSE06 gaps were within 0.1 eV of VASP's. Its effect on the slabs is untested.", "warnings": ["The 4f electrons of Nd are held in the core, as for a trivalent atom, by pslibrary's PAW files with an added f projector that was set by agreement with VASP.", "Nothing tests how far the two crystals would react in time, or whether this interface could be grown. Other faces, endings or oxygen contents can give very different values."], "caution": "Some of these results are doubtful; see the notes after them.", "substrate": {"formula": "BaMoO4", "space_group": "I4_1/a", "lattice_lengths_A": [5.588, 5.588, 12.626], "face": "(101)", "cells_in_the_ending": 1, "outer_planes_before_relaxing": "BaO, O at 0.5 Å, O at 1.0 Å, MoO at 1.4 Å", "on_the_relaxed_bare_face": "each element's outermost atom lies at a depth of 0.0 Å for O, 0.1 Å for Ba and 1.1 Å for Mo", "hse06_gap_eV": 5.52, "r2scan_rvv10_gap_without_spin_orbit_coupling_eV": 4.45, "spin_orbit_coupling_included": true, "bare_ionisation_energy_eV": 6.67, "bare_electron_affinity_eV": 1.14}, "film": {"formula": "Nd", "space_group": "P6_3/mmc", "lattice_lengths_A": [3.691, 3.691, 11.843], "face": "(0001)", "cells_in_the_ending": 1, "outer_planes_before_relaxing": "Nd, Nd at 3.0 Å", "note": "The lattice lengths are the unstrained crystal's, and the bare levels the strained film's.", "bare_work_function_eV": 3.38}, "fit": "10 cells of Nd(0001) on 3 of BaMoO₄(101), with [11-20] along [11-1], in 115.7 Å² and 184 atoms; the film is strained by +1.9% and −3.8% in the plane and +1.0% along its normal", "values": {"electron_barrier_eV": 0.54, "hole_barrier_eV": 4.98, "work_of_separation_J_per_m2": 1.79, "shortest_distance_across_A": 2.23, "interface_dipole_eV": 1.69}, "standard_errors": {}, "definitions": {"electron_barrier_eV": "The substrate's conduction edge less the Fermi level.", "hole_barrier_eV": "The Fermi level less the substrate's valence edge.", "work_of_separation_J_per_m2": "The energy to part the interface into two relaxed slabs, with the film still strained.", "shortest_distance_across_A": "The shortest distance between an atom of the substrate and one of the film.", "interface_dipole_eV": "How far joining raises the film's levels against the substrate's, from where a common vacuum level puts them."}, "search": ["the learned potential PET-MAD, with D3's dispersion, relaxed 32 placings, and has a work of separation of 1.87 J/m² for this one", "BaMoO₄ ends, before relaxing and in one cell of its face, in BaO, O at 0.5 Å, O at 1.0 Å, MoO at 1.4 Å", "Nd ends, before relaxing and in one cell of its face, in Nd, Nd at 3.0 Å", "the potential has no spin, and was given La in place of Nd"], "other_endings": [], "bonding": "shortest distance across 2.23 Å (Nd–O, the film's atom first); contacts within 1.17 times their covalent radii and 0.7 Å of both atoms' shortest: Nd–O 25.1 per nm² at 2.23–2.78 Å", "structure": {"cell_A": [[-2.794, 6.904, 0.0], [-13.971, -6.904, 0.0], [0.0, 0.0, 43.2]], "symbols": "Ba O O O Mo O O Mo O O O Ba Ba O O O Mo O O Mo O O O Ba Ba O O O Mo O O Mo O O O Ba Ba O O O Mo O O Mo O O O Ba Ba O O O Mo O O Mo O O O Ba Ba O O O Mo O O Mo O O O Ba Ba O O O Mo O O Mo O O O Ba Ba O O O Mo O O Mo O O O Ba Ba O O O Mo O O Mo O O O Ba Ba O O O Mo O O Mo O O O Ba Ba O O O Mo O O Mo O O O Ba Ba O O O Mo O O Mo O O O Ba Nd Nd Nd Nd Nd Nd Nd Nd Nd Nd Nd Nd Nd Nd Nd Nd Nd Nd Nd Nd Nd Nd Nd Nd Nd Nd Nd Nd Nd Nd Nd Nd Nd Nd Nd Nd Nd Nd Nd Nd", "substrate_atoms": 144, "positions_from_the_learned_potential_A": [[-8.3, 1.94, 6.82], [-1.05, -0.13, 6.69], [-4.99, -2.45, 6.99], [-4.97, 3.23, 7.56], [-5.53, -0.97, 7.76], [-9.71, 0.1, 8.03], [-6.93, 1.82, 9.01], [-5.59, 2.98, 9.18], [-3.49, 5.57, 9.34], [-6.25, 4.43, 9.96], [-9.85, 2.36, 10.19], [-8.38, 0.08, 10.46], [-8.38, 4.14, 11.73], [-6.89, 1.88, 11.97], [-4.9, -0.18, 12.22], [-4.9, 5.65, 12.69], [-5.59, 1.25, 13.0], [-9.88, 2.44, 13.24], [-6.89, 4.08, 14.05], [-5.59, 5.27, 14.28], [-6.28, 0.87, 14.59], [-3.49, -0.2, 15.07], [-4.29, 4.64, 15.32], [-8.38, 2.38, 15.56], [-5.59, -0.51, 16.84], [-6.89, 4.14, 17.08], [-4.9, 2.08, 17.33], [-7.69, 1.01, 17.8], [-5.59, 3.51, 18.11], [-4.29, 4.7, 18.35], [-4.09, -0.56, 19.16], [-8.38, 0.62, 19.39], [-6.28, 3.13, 19.7], [-9.07, 2.06, 20.18], [-1.5, -0.0, 20.43], [-5.59, -2.26, 20.67], [-5.61, 1.77, 21.83], [-4.43, -0.62, 22.45], [-4.65, 4.53, 22.69], [-7.73, 3.09, 22.92], [-2.86, -1.01, 23.25], [-7.98, 0.25, 23.48], [-9.51, 1.2, 25.64], [-8.32, 2.02, 24.19], [-3.02, -1.29, 25.14], [-8.33, 3.54, 25.65], [-6.35, 0.93, 26.89], [-11.32, -0.67, 25.22], [-2.71, 1.94, 6.82], [-12.23, -0.13, 6.69], [-2.2, 4.45, 6.99], [-13.35, -3.67, 7.56], [-2.74, 5.93, 7.76], [-4.13, 0.1, 8.03], [-1.35, 1.82, 9.01], [-13.97, -3.92, 9.18], [-11.87, -1.33, 9.34], [-14.63, -2.47, 9.96], [-4.26, 2.36, 10.19], [-2.79, 0.08, 10.46], [-2.79, 4.14, 11.73], [-1.3, 1.88, 11.97], [-16.07, -0.18, 12.22], [-13.28, -1.26, 12.69], [-13.97, -5.65, 13.0], [-4.29, 2.44, 13.24], [-15.27, -2.82, 14.05], [-13.97, -1.64, 14.28], [-0.69, 0.87, 14.59], [-14.66, -0.2, 15.07], [-12.67, -2.26, 15.32], [-2.79, 2.38, 15.56], [-2.79, 6.4, 16.84], [-15.27, -2.77, 17.08], [-13.28, -4.83, 17.33], [-2.1, 1.01, 17.8], [-13.97, -3.39, 18.11], [-12.67, -2.2, 18.35], [-15.27, -0.56, 19.16], [-2.79, 0.62, 19.39], [-14.66, -3.77, 19.7], [-3.49, 2.06, 20.18], [-12.67, -0.0, 20.43], [-2.79, 4.64, 20.67], [-14.0, -5.13, 21.89], [-15.41, -0.64, 22.25], [-13.08, -2.53, 22.76], [-1.66, 3.29, 23.98], [-13.86, -0.96, 23.17], [-2.03, 0.61, 23.62], [-4.6, 1.68, 24.43], [-2.88, 2.16, 24.85], [-14.0, -1.3, 25.1], [-3.76, 3.82, 25.9], [-1.35, 1.54, 26.18], [-5.7, -0.75, 24.89], [-11.1, -4.97, 6.82], [-6.64, -0.13, 6.69], [-10.58, -2.45, 6.99], [-7.76, -3.67, 7.56], [-11.12, -0.97, 7.76], [-15.3, 0.1, 8.03], [-12.52, 1.82, 9.01], [-8.38, -3.92, 9.18], [-6.28, -1.33, 9.34], [-9.04, -2.47, 9.96], [-12.64, -4.54, 10.19], [-13.97, 0.08, 10.46], [-11.18, -2.77, 11.73], [-12.48, 1.88, 11.97], [-10.48, -0.18, 12.22], [-7.69, -1.26, 12.69], [-11.18, 1.25, 13.0], [-12.67, -4.47, 13.24], [-9.68, -2.82, 14.05], [-8.38, -1.64, 14.28], [-11.87, 0.87, 14.59], [-9.07, -0.2, 15.07], [-7.08, -2.26, 15.32], [-11.18, -4.52, 15.56], [-11.18, -0.51, 16.84], [-9.68, -2.77, 17.08], [-10.48, 2.08, 17.33], [-13.28, 1.01, 17.8], [-8.38, -3.39, 18.11], [-7.08, -2.2, 18.35], [-9.68, -0.56, 19.16], [-13.97, 0.62, 19.39], [-9.07, -3.77, 19.7], [-11.87, -4.85, 20.18], [-7.08, -0.0, 20.43], [-11.18, -2.26, 20.67], [-11.11, 1.77, 21.88], [-10.28, -0.88, 22.82], [-7.61, -2.4, 22.37], [-9.65, -3.32, 24.02], [-8.69, -1.58, 23.5], [-12.94, 0.65, 23.48], [-12.51, -5.34, 24.2], [-10.82, -4.68, 24.72], [-8.3, -1.43, 25.49], [-11.38, -3.34, 26.31], [-12.3, 1.58, 26.06], [-2.63, 5.76, 24.58], [-1.89, 0.64, 36.51], [-13.96, -5.58, 33.7], [-16.35, -0.82, 30.37], [-13.66, -3.74, 25.45], [-5.52, 1.33, 36.51], [-3.62, 2.01, 33.7], [-2.96, 0.31, 30.92], [-2.62, 3.04, 27.72], [-3.29, 4.09, 36.51], [-15.36, -2.13, 33.7], [-14.56, -4.0, 30.2], [-14.63, -1.07, 27.77], [-6.92, 4.78, 36.51], [-5.02, 5.46, 33.7], [-4.78, 3.78, 30.48], [-1.91, -0.45, 27.21], [-7.76, -1.43, 36.51], [-5.86, -0.75, 33.7], [-8.16, 4.19, 29.98], [-4.99, 0.67, 28.71], [-11.39, -0.74, 36.51], [-9.49, -0.06, 33.7], [-8.87, -2.33, 30.41], [-8.38, 0.17, 27.31], [-9.15, 2.02, 36.51], [-7.25, 2.7, 33.7], [-7.0, 0.76, 31.15], [-6.03, 3.09, 25.88], [-9.99, -4.19, 36.51], [-8.09, -3.51, 33.7], [-10.45, 1.61, 30.46], [-7.83, -3.65, 26.12], [-13.63, -3.5, 36.51], [-11.72, -2.82, 33.7], [-11.36, -4.8, 30.98], [-11.7, -2.18, 28.35], [-15.02, -0.05, 36.51], [-13.12, 0.63, 33.7], [-12.72, -1.16, 30.98], [-10.58, -5.18, 28.05]], "relaxed_positions_A": [[-8.3, 1.94, 6.82], [-1.05, -0.13, 6.69], [-4.99, -2.45, 6.99], [-4.97, 3.23, 7.56], [-5.53, -0.97, 7.76], [-9.71, 0.1, 8.03], [-6.93, 1.82, 9.01], [-5.59, 2.98, 9.18], [-3.49, 5.57, 9.34], [-6.25, 4.43, 9.96], [-9.85, 2.36, 10.19], [-8.38, 0.08, 10.46], [-8.38, 4.14, 11.73], [-6.89, 1.88, 11.97], [-4.9, -0.18, 12.22], [-4.9, 5.65, 12.69], [-5.59, 1.25, 13.0], [-9.88, 2.44, 13.24], [-6.89, 4.08, 14.05], [-5.59, 5.27, 14.28], [-6.28, 0.87, 14.59], [-3.49, -0.2, 15.07], [-4.29, 4.64, 15.32], [-8.38, 2.38, 15.56], [-5.59, -0.51, 16.84], [-6.89, 4.14, 17.08], [-4.9, 2.08, 17.33], [-7.69, 1.01, 17.8], [-5.59, 3.51, 18.11], [-4.29, 4.7, 18.35], [-4.09, -0.56, 19.16], [-8.38, 0.62, 19.39], [-6.28, 3.13, 19.7], [-9.07, 2.06, 20.18], [-1.5, -0.0, 20.43], [-5.59, -2.26, 20.67], [-5.59, 1.78, 21.91], [-4.41, -0.55, 22.33], [-4.79, 4.44, 22.65], [-7.85, 2.96, 22.78], [-2.88, -1.0, 23.23], [-8.05, 0.22, 23.45], [-9.54, 1.17, 25.63], [-8.36, 1.99, 24.18], [-2.89, -1.19, 25.17], [-8.33, 3.54, 25.53], [-6.39, 1.03, 26.82], [-11.28, -0.72, 25.17], [-2.71, 1.94, 6.82], [-12.23, -0.13, 6.69], [-2.2, 4.45, 6.99], [-13.35, -3.67, 7.56], [-2.74, 5.93, 7.76], [-4.13, 0.1, 8.03], [-1.35, 1.82, 9.01], [-13.97, -3.92, 9.18], [-11.87, -1.33, 9.34], [-14.63, -2.47, 9.96], [-4.26, 2.36, 10.19], [-2.79, 0.08, 10.46], [-2.79, 4.14, 11.73], [-1.3, 1.88, 11.97], [-16.07, -0.18, 12.22], [-13.28, -1.26, 12.69], [-13.97, -5.65, 13.0], [-4.29, 2.44, 13.24], [-15.27, -2.82, 14.05], [-13.97, -1.64, 14.28], [-0.69, 0.87, 14.59], [-14.66, -0.2, 15.07], [-12.67, -2.26, 15.32], [-2.79, 2.38, 15.56], [-2.79, 6.4, 16.84], [-15.27, -2.77, 17.08], [-13.28, -4.83, 17.33], [-2.1, 1.01, 17.8], [-13.97, -3.39, 18.11], [-12.67, -2.2, 18.35], [-15.27, -0.56, 19.16], [-2.79, 0.62, 19.39], [-14.66, -3.77, 19.7], [-3.49, 2.06, 20.18], [-12.67, -0.0, 20.43], [-2.79, 4.64, 20.67], [-14.02, -5.19, 21.91], [-15.37, -0.58, 22.12], [-13.19, -2.68, 22.79], [-1.84, 3.4, 23.88], [-13.84, -0.98, 23.1], [-2.13, 0.73, 23.56], [-4.65, 1.78, 24.45], [-2.85, 2.16, 24.85], [-13.96, -1.21, 25.1], [-3.75, 4.04, 26.07], [-1.29, 1.49, 26.07], [-5.63, -0.74, 24.89], [-11.1, -4.97, 6.82], [-6.64, -0.13, 6.69], [-10.58, -2.45, 6.99], [-7.76, -3.67, 7.56], [-11.12, -0.97, 7.76], [-15.3, 0.1, 8.03], [-12.52, 1.82, 9.01], [-8.38, -3.92, 9.18], [-6.28, -1.33, 9.34], [-9.04, -2.47, 9.96], [-12.64, -4.54, 10.19], [-13.97, 0.08, 10.46], [-11.18, -2.77, 11.73], [-12.48, 1.88, 11.97], [-10.48, -0.18, 12.22], [-7.69, -1.26, 12.69], [-11.18, 1.25, 13.0], [-12.67, -4.47, 13.24], [-9.68, -2.82, 14.05], [-8.38, -1.64, 14.28], [-11.87, 0.87, 14.59], [-9.07, -0.2, 15.07], [-7.08, -2.26, 15.32], [-11.18, -4.52, 15.56], [-11.18, -0.51, 16.84], [-9.68, -2.77, 17.08], [-10.48, 2.08, 17.33], [-13.28, 1.01, 17.8], [-8.38, -3.39, 18.11], [-7.08, -2.2, 18.35], [-9.68, -0.56, 19.16], [-13.97, 0.62, 19.39], [-9.07, -3.77, 19.7], [-11.87, -4.85, 20.18], [-7.08, -0.0, 20.43], [-11.18, -2.26, 20.67], [-11.04, 1.75, 21.96], [-10.25, -1.06, 22.82], [-7.58, -2.43, 22.3], [-9.47, -3.52, 24.02], [-8.59, -1.64, 23.5], [-12.9, 0.63, 23.47], [-12.49, -5.37, 24.3], [-10.74, -4.78, 24.71], [-8.24, -1.45, 25.48], [-11.57, -3.35, 25.96], [-12.59, 1.52, 26.34], [-2.63, 5.85, 24.44], [-1.0, 0.44, 36.61], [-13.07, -5.78, 33.8], [-15.84, -0.99, 30.58], [-13.79, -3.65, 25.18], [-4.63, 1.13, 36.61], [-2.73, 1.81, 33.8], [-2.63, -0.17, 30.84], [-2.4, 3.12, 27.6], [-2.4, 3.89, 36.61], [-14.47, -2.33, 33.8], [-14.42, -4.35, 30.6], [-14.33, -0.43, 27.31], [-6.03, 4.59, 36.61], [-4.13, 5.27, 33.8], [-4.12, 3.29, 30.82], [-1.71, -0.56, 27.11], [-6.87, -1.63, 36.61], [-4.97, -0.95, 33.8], [-7.6, 3.92, 29.98], [-4.91, 0.7, 28.46], [-10.5, -0.94, 36.61], [-8.6, -0.26, 33.8], [-8.57, -2.45, 30.34], [-8.38, 0.14, 27.33], [-8.26, 1.82, 36.61], [-6.36, 2.5, 33.8], [-6.47, 0.33, 31.15], [-5.95, 3.17, 25.82], [-9.1, -4.39, 36.61], [-7.2, -3.71, 33.8], [-9.7, 1.17, 30.98], [-7.85, -3.68, 26.01], [-12.73, -3.7, 36.61], [-10.83, -3.02, 33.8], [-11.02, -4.97, 31.06], [-11.64, -2.94, 28.15], [-14.13, -0.25, 36.61], [-12.23, 0.43, 33.8], [-12.31, -1.53, 31.02], [-9.11, -5.75, 28.55]], "largest_force_eV_per_A": 0.077}, "notes_on_the_results": {"warnings": ["The joined cell has rearranged, moving an atom of O in BaMoO₄ by 1.9 Å and an atom of Nd in Nd by 3.6 Å, and another search could end elsewhere.", "The crystals have begun to react or mix, and the values include that. These atoms have lost at least half of their shortest bonds to their own crystal, and are bonded to the other: 2 O of BaMoO₄ (from Mo to Nd) and 1 Nd of Nd (from Nd to O).", "In the joined cell, through much of the slab of Nd, some distances between neighbours have changed by about 0.5 Å beyond any strain, so it may no longer have the structure that is named."]}, "run_times": ["structure search with the learned potential PET-MAD and D3 (184 atoms): 580 s on 16 vCPUs (AMD EPYC).", "r²SCAN+rVV10 potentials and edges of a bulk crystal in our DFT code (12 atoms): 6 s on 16 vCPUs (AMD EPYC).", "HSE06 band edges of a bulk crystal in our DFT code (12 atoms): 9 s on 16 vCPUs (AMD EPYC).", "r²SCAN+rVV10 relaxation of a slab in our DFT code, 3 runs (144 to 184 atoms): 232 to 2,344 s each on 16 vCPUs (AMD EPYC, Intel Xeon).", "r²SCAN+rVV10 single point of a slab in our DFT code, 2 runs (144 to 184 atoms): 136 to 416 s each on 16 vCPUs (Intel Xeon).", "r²SCAN+rVV10 relaxation of a slab in our DFT code (40 atoms): 748 s on 16 vCPUs (Intel Xeon).", "r²SCAN+rVV10 single point of a slab in our DFT code (40 atoms): 174 s on 16 vCPUs (Intel Xeon)."]}